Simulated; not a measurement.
{"property": "nucleation of a metal on a surface: a small cluster, flat against heaped", "metal": "Sb", "atoms": 4, "substrate": "Ru(0001), with a quarter layer of O in hcp hollows (2×2)", "series": ["Sb clusters on Ru(0001), with a quarter layer of O in hcp hollows (2×2), by the number of atoms", "Clusters of 4 atoms on Ru(0001), with a quarter layer of O in hcp hollows (2×2), by the metal", "Clusters of 4 Sb atoms, by the substrate"], "slab": "The slab was cut from the bulk crystal, with 4 atomic layers. The lowest 2 are held at the bulk's places. Its cell has 68 atoms.", "method": "Plane-wave PAW DFT, with a dipole correction, a 3×3 k-mesh and 0.15 eV of Gaussian smearing, from which the energies are extrapolated to none. r²SCAN+rVV10 (cutoff 570 eV) chose the structures. RPBE (510 eV) and PBEsol (510 eV) relaxed those again wherever they give a value, with no wider search. All are on r²SCAN+rVV10's lattice. In the DFT code each final energy had a search for lower electronic states with collinear spins, which doesn't try every magnetic order. There is no spin–orbit, zero-point or thermal term, and no vibrations were calculated. The free atom is in each method's lowest state, which needn't be the real atom's.", "search": "The learned potentials PET-MAD-S v1.6.0 and PET-OMat-S v1.0.0 (with D3) and a third one relaxed 450 random, grown and altered starts, and any that split or came within 4.3 Å of its periodic image was dropped. r²SCAN+rVV10 at 450 eV on a 2×2 k-mesh shifted off Γ began to relax 16 of their low structures, and went on with 6, of which 4 had the full settings. A potential also chose some of the relaxations' steps, but every structure here ends on DFT's own forces (at most 0.06 eV/Å, or 0.08 in the other relaxed methods).", "definitions": "A cluster is heaped if an atom sits on top of others, or stands over 1.2 Å above one and clearly further from the slab, so an upright one counts. Any other is called flat, and can be tilted, puckered or even three-dimensional. Either may be a saddle. One under which a bond of the slab has parted counts apart, as reacted. Reactions, alloying and defects weren't searched for. But for their difference, the energies are of the lower of flat and heaped, and a positive binding is a gain.", "known_errors": "This method missed our own marks against measurements. In r²SCAN+rVV10, dimers' binding on metals had a median error of 47% (0.09 eV; always guessing the measured median gives 34%), too strong in 6 of 14, with the right sign in 10 of 11 changes over 0.1 eV. Lone atoms' binding, nearly all on metals, had a median error of 26% (0.53 eV; always guessing the measured median gives 15%), too strong in 21 of 26, with the right sign in 48 of 62 changes over 0.1 eV. Whether the flat cluster of six is the lower gave the observed wetting in 50 of 59 pairs, and wrongly said 'wets' in 9 and 'does not wet' in 0, while guessing that metals alone are wetted gets 50. No nitride, silica or passivated face was among these. A search of twice the effort from another seed, on 25 random pairs of this sort, ended over 0.1 eV lower for 8 of 129 structures and as much higher for 1 (by at most 1.2 eV, or 11% of that one's binding against free atoms). It found 6 forms that the first hadn't, and missed 3. With a denser mesh (and a metal one layer thicker) or a wider sheet, the binding per atom of 12 clusters of four against free atoms moved by at most 0.09 eV (2%). Heaped less flat moved by at most 0.11 eV (10% of its mean size), but for one case whose new search missed the lowest heap, by 2.0 eV.", "doubts": ["Some of these results are doubtful; see the notes after them."], "energies_eV": {"heaped less flat, for the whole cluster (positive if flat is lower)": {"r²SCAN+rVV10": 1.85, "RPBE": 1.52, "PBEsol": 1.76}, "binding per atom, against lone adatoms": {"r²SCAN+rVV10": -0.24, "RPBE": -0.26, "PBEsol": -0.23}, "binding of the last atom, against a lone adatom": {"r²SCAN+rVV10": -0.8, "RPBE": -0.73, "PBEsol": -0.85}, "binding per atom, against free atoms": {"r²SCAN+rVV10": 3.89, "RPBE": 3.06, "PBEsol": 4.16}, "binding against two clusters, of 2 and 2 atoms": {"r²SCAN+rVV10": -0.4, "RPBE": -0.37, "PBEsol": -0.51}}, "agreement_on_the_sign": {"heaped less flat, for the whole cluster (positive if flat is lower)": "all 3 methods agree", "binding per atom, against lone adatoms": "all 3 methods agree"}, "structures_in_r²SCAN+rVV10": {"surface_cell_ang": [[10.79, 0.0], [-5.39, 9.34]], "flat": {"shape": "planar", "raised_atoms": 0, "distances_between_neighbours_ang": [3.09, 3.09, 3.1], "each_atom's_nearest_in_the_slab_ang": ["Ru 2.67, Ru 2.67, Ru 2.69", "Ru 2.54", "Ru 2.66, Ru 2.67, Ru 2.69", "Ru 2.66, Ru 2.66, Ru 2.69"], "heights_over_the_clean_slab's_highest_atom_but_H_ang": [1.11, 1.31, 1.11, 1.11], "largest_move_of_a_slab_atom_but_H_ang": 0.13, "bader_charge_e": 0.92, "atoms'_Hirshfeld_moments_muB": [0.0, 0.0, 0.0, 0.0], "moment_of_the_cell_muB": 0.0, "work_function_eV": 4.65, "binding_within_the_cluster_lifted_off_and_frozen_eV": 3.78, "binding_of_that_frozen_cluster_to_the_slab_eV": 11.79, "distance_to_its_periodic_image_ang": 5.4, "atoms_from_its_middle_ang": ["Sb 2.67 1.55 -0.05", "Sb 0.01 0.00 0.15", "Sb 0.00 -3.09 -0.05", "Sb -2.67 1.54 -0.05"], "nearest_slab_atoms_ang": ["Ru 0.00 0.00 -2.39", "Ru -2.70 0.06 -2.26", "Ru -1.40 2.31 -2.26", "Ru -1.31 -2.37 -2.26", "Ru 1.30 -2.37 -2.26", "Ru 2.70 0.06 -2.26", "Ru 1.39 2.31 -2.26", "Ru 3.99 2.31 -2.27", "Ru 0.00 -4.61 -2.27", "Ru -4.00 2.31 -2.27", "O 5.39 3.12 -1.12", "O -2.81 -1.62 -1.13", "O 0.00 3.24 -1.13", "O 2.80 -1.62 -1.13"]}, "heaped": {"shape": "three-dimensional", "raised_atoms": 1, "distances_between_neighbours_ang": [2.75, 2.75, 3.43, 3.43, 3.45], "each_atom's_nearest_in_the_slab_ang": ["Ru 2.57, Ru 2.73, Ru 2.73", "Ru 2.57, Ru 2.69, Ru 2.69", "Ru 2.57, Ru 2.73, Ru 2.73", "O 3.64"], "heights_over_the_clean_slab's_highest_atom_but_H_ang": [1.08, 1.07, 1.08, 3.17], "largest_move_of_a_slab_atom_but_H_ang": 0.26, "bader_charge_e": 0.88, "atoms'_Hirshfeld_moments_muB": [0.0, 0.0, 0.0, 0.0], "moment_of_the_cell_muB": 0.0, "work_function_eV": 4.58, "binding_within_the_cluster_lifted_off_and_frozen_eV": 5.87, "binding_of_that_frozen_cluster_to_the_slab_eV": 7.86, "distance_to_its_periodic_image_ang": 7.3, "atoms_from_its_middle_ang": ["Sb 1.72 -0.62 -0.52", "Sb 0.00 2.35 -0.53", "Sb -1.72 -0.62 -0.52", "Sb 0.00 -1.11 1.57"], "nearest_slab_atoms_ang": ["Ru 0.00 3.53 -2.81", "Ru -2.73 -1.20 -2.82", "Ru 2.73 -1.20 -2.82", "Ru -1.33 1.16 -2.55", "Ru 1.33 1.16 -2.55", "Ru 0.00 -1.18 -2.56", "O 0.00 -2.99 -1.55", "O 2.92 2.05 -1.56", "O -2.92 2.05 -1.56"]}}, "lone_adatom": {"binding_against_the_free_atom_eV": {"r²SCAN+rVV10": 4.13, "RPBE": 3.32, "PBEsol": 4.39}, "in_r²SCAN+rVV10": {"each_atom's_nearest_in_the_slab_ang": ["Ru 2.62, Ru 2.62, Ru 2.62"], "heights_over_the_clean_slab's_highest_atom_but_H_ang": [1.05], "largest_move_of_a_slab_atom_but_H_ang": 0.11, "bader_charge_e": 0.33, "atoms'_Hirshfeld_moments_muB": [0.0], "moment_of_the_cell_muB": 0.0, "work_function_eV": 5.06}}, "free_atom's_unpaired_electrons": {"r²SCAN+rVV10": 3.0, "RPBE": 3.0, "PBEsol": 3.0}, "clean_slab_in_r²SCAN+rVV10": {"work_function_eV": 5.3}, "other_runs": "Those of the lone adatom, the clean slab and the other references are in this pair's record of two atoms, and each smaller cluster's in its own.", "notes_on_the_results": {"doubts": ["With 2 Sb a reacted structure lies lower in r²SCAN+rVV10, so the intact ones that the energies use are only metastable.", "The clean slab is magnetic in r²SCAN+rVV10, which may be an artefact, and the energies there include whatever of that magnetism the metal quenches."]}, "run_times": ["relaxations with a learned potential, and not DFT, 5 runs (72 atoms): 1 to 8 s each on one shared H100.", "search for a cluster's structures on the learned potential PET-MAD-S v1.6.0 (72 atoms): 444 s on 8 vCPUs (Intel Xeon).", "search for a cluster's structures on the learned potential PET-OMat-S v1.0.0 (72 atoms): 270 s on 8 vCPUs (Intel Xeon).", "r²SCAN+rVV10 points of a first look at a cluster, in the DFT code, 8 runs (72 atoms): 85 to 249 s each on 8 vCPUs (AMD EPYC, AMD EPYC 9755, Intel Xeon).", "r²SCAN+rVV10 points of a first look at a cluster (first steps chosen on PET-OMat-S v1.0.0, corrected to them), in the DFT code, 5 runs (72 atoms): 81 to 136 s each on 8 vCPUs (AMD EPYC, AMD EPYC 9755, Intel Xeon).", "r²SCAN+rVV10 points of a first look at a cluster (first steps chosen on PET-MAD-S v1.6.0, corrected to them), in the DFT code, 3 runs (72 atoms): 88 to 99 s each on 8 vCPUs (AMD EPYC, AMD EPYC 9755, Intel Xeon).", "r²SCAN+rVV10 points that relax a cluster, with the search for lower states (first steps chosen on PET-OMat-S v1.0.0, corrected to them), in the DFT code, 3 runs (72 atoms): 1,416 to 3,261 s each on 16 vCPUs (AMD EPYC, Intel Xeon).", "r²SCAN+rVV10 points that relax a cluster, with the search for lower states, in the DFT code (72 atoms): 3,332 s on 16 vCPUs (Intel Xeon).", "RPBE points that relax a cluster, with the search for lower states (first steps chosen on PET-OMat-S v1.0.0, corrected to them), in the DFT code, 2 runs (72 atoms): 644 to 661 s each on 16 vCPUs (AMD EPYC, Intel Xeon).", "PBEsol points that relax a cluster, with the search for lower states (first steps chosen on PET-OMat-S v1.0.0, corrected to them), in the DFT code, 2 runs (72 atoms): 370 to 957 s each on 16 vCPUs (Intel Xeon).", "r²SCAN+rVV10 single points of a cluster lifted off its slab, with the search for lower states, in the DFT code, 2 runs (4 atoms): 148 to 186 s each on 8 vCPUs (Intel Xeon)."]}